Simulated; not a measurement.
{"formula": "Sb3TeAt7", "space_group": "P3m1", "property": "relaxed structure and formation energy", "method": {"name": "r²SCAN+rVV10", "program": "our DFT code", "known_error": "On layered crystals in our tests, it missed measured formation enthalpies by 0.08 eV per atom and volumes by 1.9% on average."}, "notes": ["A learned potential took the relaxation's first steps, and DFT finished it. No distortion of lower symmetry was looked for, except any that an order of spins or orbitals brings, so the crystal may be unstable against one.", "The values with spin–orbit coupling rest on a further run, with no atom moved. All the others leave it out. In our tests on six compounds, our DFT code and VASP differed by 0.01 eV per atom on average in the coupling's effect on the formation energy.", "The hull is built from a list of measured and predicted phases of these elements, in the same method. Most of those were relaxed by a learned potential and then loosely by DFT, which in a few left the potential's cell as it was.", "A label such as At1 counts that element's sites, in the structure's order.", "Our list of phases has no other structure of this formula, so none was compared.", "Nearly all the compounds of At from which the hull is built are copies of like elements' compounds, so a missing competing phase is likelier than usual.", "Spin–orbit coupling, left out unless a result names it, is strong in At. In our r²SCAN tests it raised four astatides' formation energies by 0.2 eV per At atom, lowered KAtF₄'s by as much, and narrowed the astatides' gaps by up to 0.9 eV.", "Astatine has no stable isotope, so this crystal is radioactive.", "Its two gaps alone don't show whether spin–orbit coupling has inverted the bands.", "Without spin–orbit coupling, a narrow gap in r²SCAN+rVV10 of a compound of Sb, Te, Hg or Tl can be too wide as well as too narrow.", "With spin–orbit coupling a gap in r²SCAN+rVV10 is usually too narrow, unless the bands are inverted, so it needn't be nearer the real one than the gap without."], "structure": {"cell": {"a": 8.693, "c": 7.004}, "sites": [["Sb", "3d", 0.1609, 0.8391, 0], ["Te", "1a", 0, 0, 0.244], ["At", "1b", "1/3", "2/3", 0.7152], ["At", "3d", 0.505, 0.495, 0.2546], ["At", "3d", 0.8313, 0.1687, 0.7295]], "relaxed_in": "r²SCAN+rVV10", "before_relaxation": {"source": "a guess, made by putting other elements into another crystal's structure, with its cell estimated from like compounds, by learned potentials and a fit to DFT's volumes", "space_group": "P3m1", "cell": {"a": 8.728, "c": 7.342}, "sites": [["Sb", "3d", 0.1617, 0.8383, 0], ["Te", "1a", 0, 0, 0.2345], ["At", "1b", "1/3", "2/3", 0.7146], ["At", "3d", 0.5047, 0.4953, 0.2515], ["At", "3d", 0.8311, 0.1689, 0.7376]]}}, "values": {"formation_energy_eV_per_atom": -0.211, "energy_above_hull_meV_per_atom": 5, "band_gap_eV": 1.14, "gap_is_direct": false, "least_direct_gap_eV": 1.35, "density_g_per_cm3": 7.11, "volume_Å3_per_atom": 41.67, "magnetic_order": "none", "formation_energy_with_spin_orbit_eV_per_atom": -0.153, "band_gap_with_spin_orbit_eV": 0.61, "least_direct_gap_with_spin_orbit_eV": 0.69, "dimensions_of_bonding": 2, "is_polar": true, "nearest_neighbours_Å": {"Sb–Te": 2.97, "Sb–At": 3.12}, "neighbours": {"Sb": "1 Te at 2.97 Å and 5 At (2 at 3.12, 2 at 3.14 and 1 at 3.27 Å) [SbTeAt₅ octahedron, angles 86 to 93°]", "Te": "3 Sb at 2.97 Å", "At1": "3 Sb at 3.27 Å", "At2": "2 Sb at 3.14 Å (91° apart)", "At3": "2 Sb at 3.12 Å (84° apart)"}, "lowest_mixture_of_other_formulas": [{"formula": "SbAt3", "space_group": "R-3", "share_of_atoms": 0.727, "formation_energy_eV_per_atom": -0.224, "structure_is_by_analogy": true}, {"formula": "SbTeAt", "space_group": "C2/m", "share_of_atoms": 0.273, "formation_energy_eV_per_atom": -0.195, "structure_is_by_analogy": true}], "energy_above_that_mixture_meV_per_atom": 5}, "notes_on_the_results": {"notes": ["The strongest bonds, judged by their lengths, form layers, and the shortest contact between those is At–At at 4.13 Å.", "The formation energy is relative to rhombohedral Sb, trigonal Te and solid At₂ (a calculated form, as the solid has never been made).", "The relaxed crystal is itself among the listed phases, one built by analogy with a form of Sb₃TeI₇.", "No moments survive from a start with parallel spins.", "The band gap is indirect, from a point near k = (0, 0.33, 0.28) to A. The least direct gap lies at A. Here k is in the reciprocal axes of the conventional cell."]}, "run_times": {"relaxation_and_ground_state": ["The learned potential PET-MAD, first guess at the structure, which DFT may not use (11 atoms): 10 s on 4 vCPUs (Intel Xeon).", "Our DFT code, r²SCAN+rVV10 single point, 2 runs (11 atoms): 44 s (18 k-points) and 4.0 min (36 k-points, spin-polarised) on 4 vCPUs (Intel Xeon).", "Our DFT code, r²SCAN+rVV10 relaxation, 2 runs (11 atoms): 85 s (150 k-points, 3 steps) and 8.1 min (36 k-points, 24 steps) on 16 vCPUs (Intel Xeon).", "Our DFT code, r²SCAN+rVV10 single point with band energies, 2 runs (11 atoms, 36 k-points): 56 s (bands at 52 k-points) and 74 s (bands at 51 k-points) on 16 vCPUs (Intel Xeon).", "Our DFT code, r²SCAN+rVV10 single point with band energies, 2 runs (11 atoms, 36 k-points): 84 s (bands at 7 k-points) and 2.2 min (bands at 21 k-points) on 4 vCPUs (Intel Xeon).", "Our DFT code, r²SCAN+rVV10+SOC single point with band energies, 2 runs (11 atoms, 18 k-points): 2.8 min (bands at 11 k-points) and 25 min (with a search for the band edges over many further k-points) on 16 vCPUs (Intel Xeon).", "Together these used 11 vCPU-hours."]}}